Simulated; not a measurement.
{"material": "Pm-3m TmTl(100) on C2/c BiVO₄(010)", "family": "metals on semiconductors and insulators", "design": {"substrate": "BiVO4", "film": "TmTl", "fit": 1}, "method": "One abrupt interface between two stoichiometric slabs in vacuum, at 0 K, with the film strained to the substrate. The bulk runs that line the slabs up are on that build too, but HSE06's edges are from an earlier one, and keep the places that they have there against the middle of r²SCAN+rVV10's gap. Indices are on the axes of each space group's standard setting. Each crystal was relaxed beforehand in r²SCAN+rVV10 in VASP. The learned potential PET-MAD ranked its faces and endings, and with D3 chose the arrangement, and but for magnetic metals and some other magnets set the film's thinning and inner displacements and each slab's far face, which DFT holds as they are. On earlier builds of our DFT code (PAW, 480 eV, dipole correction), r²SCAN+rVV10 first relaxed up to 6 Å on each side of the interface, and the same atoms of each slab alone, for up to three pairs of endings. The values are those of the pair with the highest work of separation less the cost of its two cuts, which is the potential's less what the bare slabs gain in DFT. Band edges are those of the unstrained bulk crystals in HSE06, plus any spin–orbit shift, lined up by the atoms' potentials in each slab's middle, and followed to the interface along any field there. The spin–orbit shifts of BiVO₄ are HSE06's own, on that build. They're how far the whole zone's edges move, against the mean potential, when the coupling is turned on.", "check_against_measurements": {"summary": "The barriers were compared with published measurements on 249 pairs, whatever face was measured and with a pair's two barriers related by its measured gap, and were 0.45 eV off for electrons and 0.53 for holes (root mean square), with the largest misses on wide gaps. Their differences between two substrates under one metal beat predicting none, though for electrons only narrowly without the gaps of over 5 eV, but those between two metals on one substrate didn't: they were 0.44 eV off against 0.38, though 70% of those measured at 0.2 eV or more had the right sign. The works were compared with those of 62 pairs, mostly from liquid drops on ceramics or glass and then raised by 28% (the median by which the solid metals' calculated surface energies exceed their liquids' measured surface tensions), and were 0.76 J/m² too high on average, most of all on nitrides, SiC and diamond, and their differences were worse than predicting none (1.04 against 0.54 J/m²). The dipole is unchecked. Where two metals' barriers were calculated to differ by 0.65 eV or more, the measured difference was typically a third of that, so a ranking of metals is the calculation's, and may not hold in real contacts. The 25 electron barriers that were calculated at 0.6 eV or less, with 1.5 eV or more for holes, were 0.5 eV too low on average. About a fifth of the library was added after this comparison: most of its magnets, ordered alloys and semimetals, every crystal of over 24 atoms, and those with Pr, Nd or a noble gas. Eleven electron barriers with those metals, seven of them Cr's, were then 0.77 eV off, or 0.43 without Cr on BN, which was 2.2 eV too low. Three more were stopped unfinished.", "properties": {"electron barrier": {"bar": "missed, with an error in a change of substrate of 0.63 eV, against a bar of 0.40 and 1.31 for predicting no change", "least_change_taken_as_resolved": "0.65 eV"}, "hole barrier": {"bar": "missed, with an error in a change of substrate of 0.80 eV, against a bar of 0.40 and 1.71 for predicting no change", "least_change_taken_as_resolved": "0.8 eV"}}, "failed": {"a barrier's change between two metals on one substrate": "an error of 0.44 eV, against a bar of 0.40 and 0.38 for predicting no change", "work of separation": "an error in a change of 1.04 J/m², against a bar of 0.45 and 0.54 for predicting no change"}}, "known_limit": "Against measurements of liquid metals on crystals with a gap, this method's works of separation did worse than predicting no change. They are those of ideal, clean faces, and can be many times the measured ones, above all on diamond, SiC and nitrides. Our DFT code often warns that a k-mesh, which is shifted off Γ, lacks the crystal's symmetry. For 107 bulk crystals with that warning, the HSE06 gaps were within 0.1 eV of VASP's. Its effect on the slabs is untested.", "warnings": ["Nothing tests how far the two crystals would react in time, or whether this interface could be grown. Other faces, endings or oxygen contents can give very different values."], "caution": "Some of these results are doubtful; see the notes after them.", "substrate": {"formula": "BiVO4", "space_group": "C2/c", "lattice_lengths_A": [7.231, 11.564, 5.11], "face": "(010)", "cells_in_the_ending": 1, "outer_planes_before_relaxing": "O₂, BiV at 0.9 Å, O₂ at 1.8 Å, O₂ at 2.9 Å", "on_the_relaxed_bare_face": "each element's outermost atom lies at a depth of 0.0 Å for O, 1.0 Å for V and 1.0 Å for Bi", "hse06_gap_eV": 3.01, "r2scan_rvv10_gap_without_spin_orbit_coupling_eV": 2.36, "spin_orbit_coupling_included": true, "bare_ionisation_energy_eV": 7.86, "bare_electron_affinity_eV": 4.85}, "film": {"formula": "TmTl", "space_group": "Pm-3m", "lattice_lengths_A": [3.707, 3.707, 3.707], "face": "(100)", "cells_in_the_ending": 1, "outer_planes_before_relaxing": "Tm, Tl at 1.9 Å", "on_the_relaxed_bare_face": "each element's outermost atom lies at a depth of 0.0 Å for Tm and 2.0 Å for Tl", "note": "The lattice lengths are the unstrained crystal's, and the bare levels the strained film's.", "bare_work_function_eV": 3.47}, "fit": "2 cells of TmTl(100) on 1 of BiVO₄(010), with [01-1] along [001], in 26.2 Å² and 64 atoms; the film is strained by −2.4% and −2.5% in the plane and +5.4% along its normal", "values": {"electron_barrier_eV": 0.15, "hole_barrier_eV": 2.86, "work_of_separation_J_per_m2": 4.27, "shortest_distance_across_A": 2.12, "interface_dipole_eV": -1.53}, "standard_errors": {"work_of_separation_J_per_m2": 0.01, "electron_barrier_eV": 0.2, "hole_barrier_eV": 0.2, "interface_dipole_eV": 0.2}, "definitions": {"electron_barrier_eV": "The substrate's conduction edge less the Fermi level.", "hole_barrier_eV": "The Fermi level less the substrate's valence edge.", "work_of_separation_J_per_m2": "The energy to part the interface into two relaxed slabs, with the film still strained.", "shortest_distance_across_A": "The shortest distance between an atom of the substrate and one of the film.", "interface_dipole_eV": "How far joining raises the film's levels against the substrate's, from where a common vacuum level puts them.", "standard_errors": "Rough allowances for tied endings, a field in a slab, charge in r²SCAN's bands or a semimetal's gap on the k-mesh. They aren't statistical, and leave out the method's own error."}, "search": ["the learned potential PET-MAD, with D3's dispersion, relaxed 32 placings of 4 pairs of endings, and has a work of separation of 4.24 J/m² for this one", "BiVO₄ ends, before relaxing and in one cell of its face, in O₂, BiV at 0.9 Å, O₂ at 1.8 Å, O₂ at 2.9 Å", "TmTl ends, before relaxing and in one cell of its face, in Tm, Tl at 1.9 Å", "the potential has no spin, and was given Y in place of Tm"], "other_endings": ["in the same DFT with BiVO₄ ending in another arrangement of the same planes, which ranks 0.00 J/m² behind: electron barrier 0.18 eV, hole barrier 2.83 eV, dipole −1.54 eV and work of separation 4.26 J/m², with a bare ionisation energy of 7.84 eV for BiVO₄ and Tm–O nearest across (its joined cell's furthest atom, of O, moved 2.37 Å; less sure, for charge in r²SCAN's own bands and a rearranged joined cell)", "another pair of endings ties with the first, in this ranking or in the potential's alone, so its values could have come first"], "bonding": "shortest distance across 2.12 Å (Tm–O, the film's atom first); contacts within 1.17 times their covalent radii and 0.7 Å of both atoms' shortest: Tm–O 22.9 per nm² at 2.12–2.24 Å", "structure": {"cell_A": [[5.11, 0.0, 0.0], [0.002, 5.118, 0.0], [0.0, 0.0, 51.2]], "symbols": "O O V Bi O O O O Bi V O O O O V Bi O O O O Bi V O O O O V Bi O O O O Bi V O O O O V Bi O O O O Bi V O O Tl Tm Tl Tm Tl Tm Tl Tm Tl Tm Tl Tm Tl Tm Tl Tm", "substrate_atoms": 48, "positions_from_the_learned_potential_A": [[2.41, 1.82, 6.74], [0.12, 3.33, 6.76], [1.27, 2.56, 7.69], [3.84, 5.1, 7.72], [0.45, 1.23, 8.58], [2.11, 3.87, 8.59], [4.59, 3.86, 9.53], [3.07, 1.26, 9.53], [1.28, 0.0, 10.44], [3.83, 2.56, 10.43], [2.6, 3.25, 11.38], [5.07, 1.87, 11.37], [5.11, 4.39, 12.46], [2.56, 0.72, 12.46], [3.83, 5.12, 13.38], [1.28, 2.56, 13.39], [3.12, 3.85, 14.3], [4.55, 1.27, 14.3], [1.99, 1.27, 15.37], [0.57, 3.85, 15.37], [3.83, 2.56, 16.29], [1.28, 0.0, 16.29], [0.0, 0.72, 17.21], [2.56, 4.39, 17.21], [2.56, 1.84, 18.25], [0.0, 3.28, 18.25], [1.28, 2.56, 19.16], [3.83, 5.12, 19.17], [0.57, 1.29, 20.08], [1.99, 3.83, 20.08], [4.55, 3.83, 21.15], [3.12, 1.29, 21.15], [1.28, 0.0, 22.07], [3.83, 2.56, 22.07], [2.56, 3.28, 22.99], [5.11, 1.84, 22.99], [5.11, 4.34, 24.04], [2.58, 0.74, 24.04], [3.83, 0.02, 24.95], [1.2, 2.61, 24.82], [3.05, 4.01, 25.95], [4.57, 1.31, 25.87], [1.61, 0.49, 29.03], [0.46, 3.89, 26.83], [3.25, 2.2, 27.59], [0.43, 4.34, 28.41], [4.22, 0.43, 28.94], [1.62, 3.11, 29.15], [2.91, 1.81, 44.46], [2.91, 4.37, 42.61], [2.91, 1.82, 40.64], [2.91, 4.37, 38.6], [2.91, 1.81, 36.65], [2.91, 4.36, 34.53], [2.91, 1.82, 32.46], [2.93, 4.42, 30.31], [0.36, 4.37, 44.46], [0.36, 1.81, 42.61], [0.36, 4.38, 40.64], [0.36, 1.81, 38.6], [0.36, 4.37, 36.65], [0.36, 1.81, 34.52], [0.35, 4.37, 32.48], [0.35, 1.78, 30.26]], "relaxed_positions_A": [[2.41, 1.82, 6.74], [0.12, 3.33, 6.76], [1.27, 2.56, 7.69], [3.84, 5.1, 7.72], [0.45, 1.23, 8.58], [2.11, 3.87, 8.59], [4.59, 3.86, 9.53], [3.07, 1.26, 9.53], [1.28, 0.0, 10.44], [3.83, 2.56, 10.43], [2.6, 3.25, 11.38], [5.07, 1.87, 11.37], [5.11, 4.39, 12.46], [2.56, 0.72, 12.46], [3.83, 5.12, 13.38], [1.28, 2.56, 13.39], [3.12, 3.85, 14.3], [4.55, 1.27, 14.3], [1.99, 1.27, 15.37], [0.57, 3.85, 15.37], [3.83, 2.56, 16.29], [1.28, 0.0, 16.29], [0.0, 0.72, 17.21], [2.56, 4.39, 17.21], [2.56, 1.84, 18.25], [0.0, 3.28, 18.25], [1.28, 2.56, 19.16], [3.83, 5.12, 19.17], [0.57, 1.29, 20.08], [1.99, 3.83, 20.08], [4.55, 3.83, 21.15], [3.12, 1.29, 21.15], [1.28, 0.0, 22.07], [3.83, 2.56, 22.07], [2.56, 3.28, 22.99], [5.11, 1.84, 22.99], [5.13, 4.37, 24.05], [2.58, 0.72, 24.05], [3.84, 0.01, 24.96], [1.2, 2.62, 24.89], [3.09, 3.92, 25.9], [4.57, 1.29, 25.91], [1.57, 0.47, 29.1], [0.56, 3.88, 26.87], [3.23, 2.2, 27.62], [0.42, 4.34, 28.46], [4.17, 0.41, 28.98], [1.61, 3.07, 29.2], [2.87, 1.77, 44.11], [2.87, 4.33, 42.25], [2.87, 1.78, 40.29], [2.87, 4.33, 38.25], [2.87, 1.77, 36.3], [2.86, 4.33, 34.31], [2.9, 1.8, 32.35], [2.88, 4.4, 30.3], [0.32, 4.33, 44.11], [0.32, 1.77, 42.25], [0.32, 4.34, 40.29], [0.32, 1.77, 38.25], [0.32, 4.33, 36.3], [0.33, 1.77, 34.28], [0.3, 4.32, 32.36], [0.33, 1.75, 30.25]], "largest_force_eV_per_A": 0.02}, "notes_on_the_results": {"warnings": ["The Fermi level has reached r²SCAN's own conduction band, whose carriers hold it back, so the barriers are less sure. The edges are read just behind the relaxed atoms.", "The joined cell has rearranged, moving an atom of O in BiVO₄ by 2.4 Å, and another search could end elsewhere.", "The 4f electrons of Tm are held in the core, as for a trivalent atom. The earlier builds, which ran the first relaxations and any first HSE06 run, had pslibrary's PAW files with an added f projector that was set by agreement with VASP.", "The comparison with measurements had no search of the whole zone, and took every spin–orbit shift from r²SCAN, so it doesn't test how the edges of BiVO₄ are found here."]}, "run_times": ["structure search with the learned potential PET-MAD and D3 (64 atoms): 150 s on 16 vCPUs (Intel Xeon).", "r²SCAN+rVV10 potentials and edges of a bulk crystal in our DFT code (12 atoms): 7 s on 16 vCPUs (AMD EPYC).", "HSE06 band edges of a bulk crystal in our DFT code (12 atoms): 14 s on 16 vCPUs (AMD EPYC).", "r²SCAN+rVV10 relaxation of a slab in our DFT code, 5 runs (16 to 64 atoms): 40 to 451 s each on 16 vCPUs (Intel Xeon).", "r²SCAN+rVV10 single point of a slab in our DFT code, 5 runs (16 to 64 atoms): 19 to 153 s each on 16 vCPUs (AMD EPYC, Intel Xeon).", "r²SCAN+rVV10 single point of a slab in our DFT code, 2 runs (64 atoms): 93 to 107 s each on 16 vCPUs (AMD EPYC).", "r²SCAN+rVV10 single point of a slab in our DFT code, 3 runs (16 to 48 atoms): 20 to 139 s each on 8 vCPUs (AMD EPYC, Intel Xeon).", "potentials and band edges of a bulk crystal in our DFT code, in r²SCAN+rVV10 (12 atoms): 9 s on 16 vCPUs (AMD EPYC).", "HSE06 band edges of BiVO₄, at listed points and over the zone, in our DFT code (12 atoms): 19 s on 16 vCPUs (AMD EPYC).", "HSE06 band edges of BiVO₄ over the zone, without and with spin–orbit coupling, each started from r²SCAN, in our DFT code (12 atoms): 292 s on 16 vCPUs (Intel Xeon)."]}